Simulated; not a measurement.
{"series": "The wires of TiSi (FeB type) along [001]", "what_changes": "the diameter, and with it the cross-section's shape and any surplus element", "about": "These values are gathered from the members' own records, and the series may have further members that aren't given here. A pair of members is compared in the methods that have both. The methods disagree on it if two put it in opposite orders, each by more than any stated margin, and it's otherwise too close to tell if one is within that margin. Signs are counted likewise. A percentage is null where the mean size is within the margin. Agreement between methods doesn't show that they're right.", "quantities": [{"quantity": "the ballistic conductance per area along [001], in 1/(fΩ m²)", "methods_and_checks": ["Plane-wave DFT in VASP, for perfect, free-standing cuts through the crystal, relaxed in r²SCAN in their shortest repeat, and scaled to each other method's lattice. Sizes are nominal. The ballistic conductance counts the open channels at 300 K, and isn't a resistivity. It hasn't been checked against measurements."], "members": [{"member": "0.48 nm, of Ti3Si3", "note": "In PBEsol the structure from r²SCAN's first relaxation is over 10 meV lower than this one, and has a conductance that differs by over a tenth. So any agreement between the methods rests on this structure. An atom moved by 1.1 Å from the ideal cut, so this has partly rebuilt itself, and may no longer have the named faces or the crystal's packing. It has moments in r²SCAN, unlike the bulk in these runs. r²SCAN tends to overestimate a metal's moments, so they may be too large or spurious. The methods differ by over half on the largest moment, which is part of their spread. In r²SCAN two starts ended in different states of the spins, and this is the lowest that we found. In PBEsol it has a gap, so only thermal carriers conduct, and their number is very unsure, as these functionals usually underestimate gaps. The work function is then counted from within that gap. In RPBE the conductance changes by over half within 0.1 eV of the chemical potential, so a small error in the levels would move it much. In RPBE two starts ended in different states of the spins. ", "r²SCAN": 0.441, "PBEsol": 0.611, "RPBE": 0.474}, {"member": "0.55 nm, of Ti4Si4", "note": "It has moments in r²SCAN, unlike the bulk in these runs. r²SCAN tends to overestimate a metal's moments, so they may be too large or spurious. In r²SCAN and RPBE the conductance changes by over half within 0.1 eV of the chemical potential, so a small error in the levels would move it much. In PBEsol a start from larger moments didn't settle or gave no result. In PBEsol the density hadn't fully settled after three restarts, which can move the work function by tenths of an eV.", "r²SCAN": 0.484, "PBEsol": 0.296, "RPBE": 0.515}, {"member": "0.82 nm, of Ti9Si9", "note": "It has moments in r²SCAN, unlike the bulk in these runs. r²SCAN tends to overestimate a metal's moments, so they may be too large or spurious. In r²SCAN two starts ended in different states of the spins, and this is the lowest that we found. In r²SCAN, PBEsol and RPBE the conductance changes by over half within 0.1 eV of the chemical potential, so a small error in the levels would move it much. In r²SCAN a start from larger moments didn't settle or gave no result.", "r²SCAN": 0.232, "PBEsol": 0.271, "RPBE": 0.257}, {"member": "1.06 nm, of Ti15Si15", "note": "It has moments in r²SCAN, unlike the bulk in these runs. r²SCAN tends to overestimate a metal's moments, so they may be too large or spurious. In r²SCAN two starts ended in different states of the spins. ", "r²SCAN": 0.189, "PBEsol": 0.308, "RPBE": 0.257}], "agreement": {"margin": 0.007, "all methods": {"on_each_member's_sign": {"agree": 4, "disagree": 0}, "on_each_pair's_order": {"agree": 3, "disagree": 3}}, "PBEsol against r²SCAN": {"on_each_member's_sign": {"agree": 4, "disagree": 0}, "on_each_pair's_order": {"agree": 3, "disagree": 3}, "mean_difference": 0.035, "mean_absolute_difference_as_percent_of_the_mean_size": 38.3, "mean_absolute_difference_in_changes_between_members_as_percent_of_their_mean_size": 105.5}, "RPBE against r²SCAN": {"on_each_member's_sign": {"agree": 4, "disagree": 0}, "on_each_pair's_order": {"agree": 5, "disagree": 0, "too_close_to_tell": 1}, "mean_difference": 0.0393, "mean_absolute_difference_as_percent_of_the_mean_size": 11.7, "mean_absolute_difference_in_changes_between_members_as_percent_of_their_mean_size": 12.0}}}, {"quantity": "the excess energy over the bulk and any surplus element, for the nominal surface, in J/m²", "methods_and_checks": ["Plane-wave DFT in VASP, for perfect, free-standing cuts through the crystal, relaxed in r²SCAN in their shortest repeat, and scaled to each other method's lattice. Sizes are nominal. The ballistic conductance counts the open channels at 300 K, and isn't a resistivity. It hasn't been checked against measurements."], "members": [{"member": "0.48 nm, of Ti3Si3", "note": "In PBEsol the structure from r²SCAN's first relaxation is over 10 meV lower than this one, and has a conductance that differs by over a tenth. So any agreement between the methods rests on this structure. An atom moved by 1.1 Å from the ideal cut, so this has partly rebuilt itself, and may no longer have the named faces or the crystal's packing. It has moments in r²SCAN, unlike the bulk in these runs. r²SCAN tends to overestimate a metal's moments, so they may be too large or spurious. The methods differ by over half on the largest moment, which is part of their spread. In r²SCAN two starts ended in different states of the spins, and this is the lowest that we found. In PBEsol it has a gap, so only thermal carriers conduct, and their number is very unsure, as these functionals usually underestimate gaps. The work function is then counted from within that gap. In RPBE the conductance changes by over half within 0.1 eV of the chemical potential, so a small error in the levels would move it much. In RPBE two starts ended in different states of the spins. ", "r²SCAN": 2.03, "PBEsol": 2.23, "RPBE": 1.77}, {"member": "0.55 nm, of Ti4Si4", "note": "It has moments in r²SCAN, unlike the bulk in these runs. r²SCAN tends to overestimate a metal's moments, so they may be too large or spurious. In r²SCAN and RPBE the conductance changes by over half within 0.1 eV of the chemical potential, so a small error in the levels would move it much. In PBEsol a start from larger moments didn't settle or gave no result. In PBEsol the density hadn't fully settled after three restarts, which can move the work function by tenths of an eV.", "r²SCAN": 2.0, "PBEsol": 2.19, "RPBE": 1.72}, {"member": "0.82 nm, of Ti9Si9", "note": "It has moments in r²SCAN, unlike the bulk in these runs. r²SCAN tends to overestimate a metal's moments, so they may be too large or spurious. In r²SCAN two starts ended in different states of the spins, and this is the lowest that we found. In r²SCAN, PBEsol and RPBE the conductance changes by over half within 0.1 eV of the chemical potential, so a small error in the levels would move it much. In r²SCAN a start from larger moments didn't settle or gave no result.", "r²SCAN": 1.99, "PBEsol": 2.18, "RPBE": 1.71}, {"member": "1.06 nm, of Ti15Si15", "note": "It has moments in r²SCAN, unlike the bulk in these runs. r²SCAN tends to overestimate a metal's moments, so they may be too large or spurious. In r²SCAN two starts ended in different states of the spins. ", "r²SCAN": 1.97, "PBEsol": 2.16, "RPBE": 1.69}], "agreement": {"margin": 0.03, "all methods": {"on_each_member's_sign": {"agree": 4, "disagree": 0}, "on_each_pair's_order": {"agree": 2, "disagree": 0, "too_close_to_tell": 4}}, "PBEsol against r²SCAN": {"on_each_member's_sign": {"agree": 4, "disagree": 0}, "on_each_pair's_order": {"agree": 2, "disagree": 0, "too_close_to_tell": 4}, "mean_difference": 0.193, "mean_absolute_difference_as_percent_of_the_mean_size": 9.6, "mean_absolute_difference_in_changes_between_members_as_percent_of_their_mean_size": 15.8}, "RPBE against r²SCAN": {"on_each_member's_sign": {"agree": 4, "disagree": 0}, "on_each_pair's_order": {"agree": 2, "disagree": 0, "too_close_to_tell": 4}, "mean_difference": -0.275, "mean_absolute_difference_as_percent_of_the_mean_size": 13.8, "mean_absolute_difference_in_changes_between_members_as_percent_of_their_mean_size": 31.6}}}]}